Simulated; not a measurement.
{"formula": "FrTl(SO4)2", "space_group": "R-3", "property": "orbital make-up of the electronic states", "method": {"name": "r²SCAN, with Löwdin's projections of the states", "program": "our DFT code", "known_error": "In our tests on 61 crystals, our DFT code and VASP agreed within 0.05 eV on a centre and 1 point on a share nine times in ten, but another choice of orbitals often changes a share by 10 to 60% of itself, and typically moves a centre by 0.1 eV, or by 0.3 for an early metal's d and 0.7 for a metal's p."}, "notes": ["Our DFT code projects the states on free atoms' orbitals, made orthogonal by Löwdin's method, and our own script averages over energy, so counts and shares are approximate.", "A shell's centre is the mean energy of the middle 80% of its filled states, over all its element's atoms, and its marks are the means around their 10% and 90% points. Its count includes its share of the bonds, so a formally empty shell has one too.", "What a shell has below the lowest energy that is counted, as in the 2s bands of N, O and F, is left out, so its count can be short.", "Energies are from the valence-band top, and states are counted down to −12 eV, or −17 for Tl 6s. A shell may have gaps between its marks, so its centre is a mean and needn't be a level. Weight in a distant band can pull a mark far out, and the centre too.", "The shares of the highest filled and the lowest empty state are means over any states that are degenerate with them. Those within 0.3 eV can differ, since a flatter band nearby can outweigh that state.", "The rest of the states lies in shells that aren't named, such as most elements' outer s, or in no orbital, as between the atoms. Most metals' empty p shells aren't projected on, so their neighbours' counts and shares take in part of that weight.", "These states are calculated without spin–orbit coupling, which would split Tl 6p.", "The remaining notes are on the crystal's structure and ground state.", "Nearly all the compounds of Fr from which the hull is built are copies of like elements' compounds, so a missing competing phase is likelier than usual.", "The gap in r²SCAN is typically 20 to 30% too narrow, by our tests."], "structure": {"cell": {"a": 5.034, "c": 27.426}, "sites": [["Fr", "3a", 0, 0, 0], ["Tl", "3b", 0, 0, 0.5], ["S", "6c", 0, 0, 0.2334], ["O", "6c", 0, 0, 0.2864], ["O", "18f", 0.0051, 0.2819, 0.2151]], "relaxed_in": "r²SCAN", "starting_structure": "a guess, made by putting other elements into another crystal's structure, with its cell estimated from like compounds, by learned potentials and a fit to DFT's volumes"}, "values": {"filled_shells": {"Tl 6s": {"electrons_per_atom": 0.7, "centre_eV": -6.43, "lower_mark_eV": -9.5, "upper_mark_eV": -2.0}, "Tl 6p": {"electrons_per_atom": 0.7, "centre_eV": -5.39, "lower_mark_eV": -8.8, "upper_mark_eV": -2.0}, "S 3p": {"electrons_per_atom": 1.2, "centre_eV": -5.75, "lower_mark_eV": -7.6, "upper_mark_eV": -3.4}, "O 2p": {"electrons_per_atom": 4.9, "centre_eV": -2.59, "lower_mark_eV": -6.9, "upper_mark_eV": -0.2}}, "shares_within_0.3_eV_of_the_valence_band_top_percent": {"O 2p": 97, "the rest": 3}, "shares_within_0.3_eV_of_the_conduction_band_bottom_percent": {"Tl 6s": 54, "O 2p": 30, "S 3p": 3, "the rest": 13}, "shares_of_the_highest_filled_state_percent": {"O 2p": 97, "the rest": 3}, "shares_of_the_lowest_empty_state_percent": {"Tl 6s": 49, "O 2p": 28, "the rest": 23}}, "ground_state": {"method": "r²SCAN", "program": "our DFT code", "energy_above_hull_meV_per_atom": 0, "magnetic_order": "none"}, "run_times": {"this_property": ["Our DFT code, r²SCAN single point with density of states (12 atoms, 6×6×6 k-mesh, 13×13×13 k-mesh for the density of states): 31 s on 16 vCPUs (Intel Xeon)."]}}